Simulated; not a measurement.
{"property": "local vibrational modes of a defect", "host": "cubic BN", "formula": "BN", "defect": "Be on a site of B paired with C on a site of N", "symbol": "Be_B–C_N", "charge": "-1", "space_group_of_the_host": "F-43m", "series": ["Local modes of C on a site of N paired with another defect, in cubic BN", "Local modes of Be_B–C_N in cubic BN, by charge", "Local modes of Be_B–C_N(-1) across hosts"], "method": "Every value is calculated by DFT, and not measured, in the plane-wave PAW program VASP 6.6.1, and is in the meta-GGA r²SCAN unless it's under another method's name. The cell has 96 sites, on the lattice of r²SCAN in our DFT code, with one mean-value k-point, a cutoff of 500 eV and the PAW files B_GW, Be, C_GW_new and N_GW_new. Its charge has a uniform background, and its forces no correction for that. Each run began with a rough one in PBEsol, from neutral atoms, whose mismatch in charge can set off a BRMIX warning there. The form and spin that it starts from were the lowest at this charge in HSE06, in a search of many sites, shapes and spins in our DFT code, on an earlier build, in which this charge is stable for some Fermi levels. That leaves out states whose carrier spreads into the host's bands. Such a search misses a lower form in about 4% of cases. r²SCAN relaxed that start, and moved each light atom (C#1 and Be#2) by ±0.02 Å along three axes. The other force constants began as the perfect supercell's in r²SCAN, with guessed springs for new bonds. Those that a local mode needs were then calculated, by further moves along it, until at least 95% of it lay along calculated moves. That analysis is by our own code. To compare methods, the screened hybrid HSE06 and the GGAs PBEsol and RPBE were each set to relax the defect in that cell, and to move one light atom there along its stiffest axis. All keep that one lattice. Each method's own would change its values. There is no dispersion term, spin–orbit coupling, temperature or zero-point expansion of the lattice.", "lab_check": "For modes of heavier atoms, r²SCAN passed a check against 45 measured lines in semiconductors, with none in an oxide. It found no mode for one. Its harmonic values of the rest were 2.0% off on average and 9% at worst, and its changes between defects in one host were 8% off, with the right sign in 269 of the 270 that were over 3%. HSE06 was about 2% off, and PBEsol and RPBE 3 to 4% too low. Over both H and heavier atoms, 45 isotope shifts were 4.6% off. Most of the measured lines were read in abstracts, reviews and tables, and no mode in a gap of the host's bands was among them.", "known_error": "In 95 defects in oxides, nitrides and other crystals with wide gaps, a cell of about twice this size changed local modes by 0.5% on average and 2.6% at most, but for one that relaxed otherwise. A 2×2×2 k-mesh changed those of about 120 defects by 0.2% on average and 3% at most. Harder PAW files at 950 eV changed 115 defects' modes by 0.5% on average and 7% at most. Moving every atom changed three defects' by at most 0.2%. A mode near a band's edge can count as local in one cell and not in another, and one can be missed if it's weakly localised, above all in a gap, or if it lies mostly on a displaced neighbour. Under 1,000 cm⁻¹ HSE06's values, which come from its forces, are now and then rough. ", "definitions": "A local mode here lies outside the perfect crystal's phonon bands (over 1% above their top, or in a gap and 2.5% clear of them), and has at least 30% of its kinetic energy on the light atoms and their neighbours. The defect's other atoms may have modes of their own, which are given apart, and only where they were calculated and lie over 2% above the bands. The point group is that of the atoms within about 3 Å of the defect, to 0.05 Å. Modes that it makes degenerate are given as one, at their mean, since the cell's shape and its k-points can split them, and can lower the point group too. Wavenumbers are harmonic unless they're called anharmonic, and are for each element's commonest isotope. Whether a mode shows in infrared absorption or Raman scattering isn't calculated. A light atom's force constants and own wavenumbers are with every other atom held, along its three principal axes, and aren't lines of a spectrum. Its quartiles are those of the wavenumbers among which its kinetic energy along that axis is shared once all atoms move. Inside the host's bands these are rough, since they rest mostly on the perfect crystal's force constants, and are no sharp lines. A small v is a vacancy.", "structure_in_r²SCAN": {"shape": "One C lies on a 4-fold site of N, with 3 B at 1.54 Å and 1 Be at 1.81 Å. One Be lies on a 4-fold site of B, with 3 N at 1.62 Å and 1 C at 1.81 Å. Those two atoms are 1.81 Å apart.", "point_group": "C3v", "atoms_Å": {"C#1": "0.000 0.000 0.000", "Be#2": "-1.041 -1.049 -1.048", "B#3": "-1.016 0.817 0.818", "B#4": "0.812 -1.025 0.816", "B#5": "0.815 0.816 -1.024", "N#6": "-0.032 -1.944 -1.944", "N#7": "-1.936 -0.034 -1.944", "N#8": "-1.937 -1.945 -0.032"}, "largest_force_left_eV/Å": 0.005}, "electrons_in_r²SCAN": {"net_spin_μB": 1, "moments_in_the_atoms'_spheres_μB": {"C#1": 0.4, "Be#2": 0.12}, "least_gap_within_one_spin_at_the_k_point_eV": 2.12, "energies_of_other_net_spins_above_it_unrelaxed_eV": {"3 μB": 5.49}}, "top_of_the_host's_phonon_bands_in_r²SCAN": "1312 cm⁻¹, from the force constants of a perfect cell of 216 sites. Those lack the long-range field of the longest longitudinal optical waves, which may lie higher, or in a gap. Without that field a gap among the optical bands can also close, and a mode in it then isn't listed.", "local_modes": "In r²SCAN none was found about C#1 and Be#2, whose motion is shared among the host's own modes, or only weakly localised.", "light_atoms_in_r²SCAN": [{"atom": "C#1", "neighbours_Å": {"B#3": 1.539, "B#4": 1.541, "B#5": 1.542, "Be#2": 1.812}, "principal_axes": [{"axis": "0.80 -0.47 -0.38", "force_constant_eV/Å²": 43.4, "own_wavenumber_cm⁻¹": 992, "quartiles_cm⁻¹": [640, 1110, 1220]}, {"axis": "0.05 0.68 -0.73", "force_constant_eV/Å²": 42.5, "own_wavenumber_cm⁻¹": 981, "quartiles_cm⁻¹": [640, 1070, 1170]}, {"axis": "-0.60 -0.57 -0.56", "force_constant_eV/Å²": 28.5, "own_wavenumber_cm⁻¹": 803, "quartiles_cm⁻¹": [600, 840, 910]}]}, {"atom": "Be#2", "neighbours_Å": {"N#6": 1.619, "N#7": 1.623, "N#8": 1.624, "C#1": 1.812}, "principal_axes": [{"axis": "0.79 -0.44 -0.43", "force_constant_eV/Å²": 23.7, "own_wavenumber_cm⁻¹": 846, "quartiles_cm⁻¹": [610, 910, 1000]}, {"axis": "0.00 -0.70 0.71", "force_constant_eV/Å²": 23.2, "own_wavenumber_cm⁻¹": 837, "quartiles_cm⁻¹": [610, 910, 990]}, {"axis": "0.62 0.56 0.55", "force_constant_eV/Å²": 16.1, "own_wavenumber_cm⁻¹": 698, "quartiles_cm⁻¹": [590, 640, 840]}]}], "own_wavenumber_of_C#1_along_its_stiffest_axis": {"by_method_cm⁻¹": {"r²SCAN": 992, "HSE06": 991, "PBEsol": 974, "RPBE": 983}, "methods'_range_as_%_of_their_mean": 1.7}, "bonds_by_method_Å": {"mean from C#1 to B#3, B#4 and B#5": {"r²SCAN": 1.541, "HSE06": 1.546, "PBEsol": 1.543, "RPBE": 1.542}, "mean from Be#2 to N#6, N#7 and N#8": {"r²SCAN": 1.622, "HSE06": 1.625, "PBEsol": 1.628, "RPBE": 1.625}}, "host_crystal": {"primitive_cell_Å": ["1.8049 -1.8049 0.0000", "-1.8049 0.0000 -1.8049", "1.8049 1.8049 0.0000"], "supercell_matrices": {"96 sites": [[2, -2, 0], [4, 3, 3], [-2, 1, 3]]}}, "run_times": ["r²SCAN relaxation, force constants and local modes, in VASP, in the small cell (96 atoms): 1,815 s on 16 vCPUs (Intel Xeon).", "HSE06 relaxation and displacements, in VASP, in the small cell (96 atoms): 727 s on 32 vCPUs (Intel Xeon).", "PBEsol relaxation and displacements, in VASP, in the small cell (96 atoms): 149 s on 16 vCPUs (AMD EPYC).", "RPBE relaxation and displacements, in VASP, in the small cell (96 atoms): 466 s on 16 vCPUs (AMD EPYC).", "r²SCAN single point at another spin, in VASP, in the small cell (96 atoms): 118 s on 16 vCPUs (AMD EPYC)."]}